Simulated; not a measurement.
{"series": "added X (0.6 per nm², or 1/8 for each (1×1) cell of the unreconstructed face), on a rearranged form of bare C54-TiSi₂(001)", "what_changes": "the halogen X", "about": "These values are gathered from the members' own records, and the series may have further members that aren't given here. A pair of members is compared in the methods that have both. The methods disagree on it if two put it in opposite orders, each by more than any stated margin, and it's otherwise too close to tell if one is within that margin. Signs are counted likewise. A percentage is null where the mean size is within the margin. Agreement between methods doesn't show that they're right.", "quantities": [{"quantity": "the mean energy of 1/2 X₂(g) → X(surface), in eV", "methods_and_checks": ["r²SCAN+rVV10, on the lowest structures that a search on learned potentials and DFT's relaxations found. A mean or a change counts from the starting surface. RPBE and rev-vdW-DF2 are single points on the r²SCAN+rVV10 structures and lattice, and of those only rev-vdW-DF2 has dispersion. The cell keeps the untreated lattice, so a modified layer can be strained. Energies have no zero-point, thermal or spin–orbit terms, and none is a barrier. These values haven't been checked against measurements. The starting surface is a rearranged form, which a search with nothing added found below the surface as it was first made."], "members": [{"member": "F", "note": "Back bonds broken in the cell: 5. Added atoms that lie beneath a neighbour: 0. Atoms other than H, N, O, S and halogens that lie over 1.2 Å from the starting places that they best match: 1 Si (up to 2.1 Å). New bonds among the surface's own atoms: 2 Si–Si.", "r²SCAN+rVV10": -4.77, "RPBE": -3.94, "rev-vdW-DF2": -4.41}, {"member": "Cl", "note": "Back bonds broken in the cell: 5. Added atoms that lie beneath a neighbour: 0. Atoms other than H, N, O, S and halogens that lie over 1.2 Å from the starting places that they best match: 1 Si (up to 2.1 Å). New bonds among the surface's own atoms: 2 Si–Si.", "r²SCAN+rVV10": -2.92, "RPBE": -2.04, "rev-vdW-DF2": -2.61}, {"member": "Br", "note": "Back bonds broken in the cell: 5. Added atoms that lie beneath a neighbour: 0. Atoms other than H, N, O, S and halogens that lie over 1.2 Å from the starting places that they best match: 1 Si (up to 2.1 Å). New bonds among the surface's own atoms: 2 Si–Si.", "r²SCAN+rVV10": -2.56, "RPBE": -1.65, "rev-vdW-DF2": -2.26}, {"member": "I", "note": "The added atoms lie on the surface, and break none of its back bonds.", "r²SCAN+rVV10": -2.09, "RPBE": -1.4, "rev-vdW-DF2": -1.94}], "agreement": {"margin": 0.03, "all methods": {"on_each_member's_sign": {"agree": 4, "disagree": 0}, "on_each_pair's_order": {"agree": 6, "disagree": 0}}, "RPBE against r²SCAN+rVV10": {"on_each_member's_sign": {"agree": 4, "disagree": 0}, "on_each_pair's_order": {"agree": 6, "disagree": 0}, "mean_difference": 0.827, "mean_absolute_difference_as_percent_of_the_mean_size": 26.8, "mean_absolute_difference_in_changes_between_members_as_percent_of_their_mean_size": 8.5}, "rev-vdW-DF2 against r²SCAN+rVV10": {"on_each_member's_sign": {"agree": 4, "disagree": 0}, "on_each_pair's_order": {"agree": 6, "disagree": 0}, "mean_difference": 0.28, "mean_absolute_difference_as_percent_of_the_mean_size": 9.1, "mean_absolute_difference_in_changes_between_members_as_percent_of_their_mean_size": 7.6}}}, {"quantity": "the change of the work function, in eV", "methods_and_checks": [{"for": ["F", "Cl", "Br"], "about": "r²SCAN+rVV10, on the lowest structures that a search on learned potentials and DFT's relaxations found. A mean or a change counts from the starting surface. RPBE and rev-vdW-DF2 are single points on the r²SCAN+rVV10 structures and lattice, and of those only rev-vdW-DF2 has dispersion. The cell keeps the untreated lattice, so a modified layer can be strained. Energies have no zero-point, thermal or spin–orbit terms, and none is a barrier. These values haven't been checked against measurements. The starting surface is a rearranged form, which a search with nothing added found below the surface as it was first made. A rebuilt layer's shift of levels depends on the structure that its search ended in, which all the methods share. In 76 such layers a second search moved it by a mean 22% (0.24 eV) in r²SCAN+rVV10, and by up to 2 eV, with a change of sign. It moved 78 plain overlayers' shifts by a mean 4%, and seven of those by 0.05 to 0.5 eV."}, {"for": ["I"], "about": "r²SCAN+rVV10, on the lowest structures that a search on learned potentials and DFT's relaxations found. A mean or a change counts from the starting surface. RPBE and rev-vdW-DF2 are single points on the r²SCAN+rVV10 structures and lattice, and of those only rev-vdW-DF2 has dispersion. The cell keeps the untreated lattice, so a modified layer can be strained. Energies have no zero-point, thermal or spin–orbit terms, and none is a barrier. These values haven't been checked against measurements. The starting surface is a rearranged form, which a search with nothing added found below the surface as it was first made."}], "members": [{"member": "F", "r²SCAN+rVV10": 0.04, "RPBE": 0.05, "rev-vdW-DF2": 0.04}, {"member": "Cl", "r²SCAN+rVV10": 0.09, "RPBE": 0.1, "rev-vdW-DF2": 0.09}, {"member": "Br", "r²SCAN+rVV10": 0.09, "RPBE": 0.09, "rev-vdW-DF2": 0.08}, {"member": "I", "r²SCAN+rVV10": 0.07, "RPBE": 0.07, "rev-vdW-DF2": 0.06}], "agreement": {"margin": 0.03, "all methods": {"on_each_member's_sign": {"agree": 4, "disagree": 0}, "on_each_pair's_order": {"agree": 2, "disagree": 0, "too_close_to_tell": 4}}, "RPBE against r²SCAN+rVV10": {"on_each_member's_sign": {"agree": 4, "disagree": 0}, "on_each_pair's_order": {"agree": 2, "disagree": 0, "too_close_to_tell": 4}, "mean_difference": 0.005, "mean_absolute_difference_as_percent_of_the_mean_size": 6.9, "mean_absolute_difference_in_changes_between_members_as_percent_of_their_mean_size": null}, "rev-vdW-DF2 against r²SCAN+rVV10": {"on_each_member's_sign": {"agree": 4, "disagree": 0}, "on_each_pair's_order": {"agree": 2, "disagree": 0, "too_close_to_tell": 4}, "mean_difference": -0.005, "mean_absolute_difference_as_percent_of_the_mean_size": 6.9, "mean_absolute_difference_in_changes_between_members_as_percent_of_their_mean_size": null}}}, {"quantity": "the energy to take off Ti(g), in eV", "methods_and_checks": ["r²SCAN+rVV10. Each value is one local removal from the lowest structure that a search found, with ligands from within 5 Å. What stays behind was only relaxed, so a value is an upper bound, and can jump by several eV between members with the atom that was within reach and how well its hole heals. All the methods share those structures, so their agreement doesn't make such a jump a trend in etching. None has been checked against a measurement. RPBE and rev-vdW-DF2 are single points on the r²SCAN+rVV10 structures and lattice, and of those only rev-vdW-DF2 has dispersion. The cell keeps the untreated lattice, so a modified layer can be strained. Energies have no zero-point, thermal or spin–orbit terms, and none is a barrier."], "members": [{"member": "F", "note": "Bonds cut: 1 Ti–Ti, 3 Si–Ti and 1 Ti–F.", "r²SCAN+rVV10": 6.91, "RPBE": 6.45, "rev-vdW-DF2": 7.19}, {"member": "Cl", "note": "Bonds cut: 1 Ti–Ti, 5 Si–Ti and 1 Ti–Cl.", "r²SCAN+rVV10": 6.88, "RPBE": 6.46, "rev-vdW-DF2": 7.18}, {"member": "Br", "note": "Bonds cut: 1 Ti–Ti, 5 Si–Ti and 1 Ti–Br.", "r²SCAN+rVV10": 6.85, "RPBE": 6.45, "rev-vdW-DF2": 7.16}, {"member": "I", "note": "Bonds cut: 1 Ti–Ti, 6 Si–Ti and 1 Ti–I.", "r²SCAN+rVV10": 6.86, "RPBE": 6.44, "rev-vdW-DF2": 7.17}], "agreement": {"margin": 0.03, "all methods": {"on_each_member's_sign": {"agree": 4, "disagree": 0}, "on_each_pair's_order": {"agree": 0, "disagree": 0, "too_close_to_tell": 6}}, "RPBE against r²SCAN+rVV10": {"on_each_member's_sign": {"agree": 4, "disagree": 0}, "on_each_pair's_order": {"agree": 0, "disagree": 0, "too_close_to_tell": 6}, "mean_difference": -0.425, "mean_absolute_difference_as_percent_of_the_mean_size": 6.2, "mean_absolute_difference_in_changes_between_members_as_percent_of_their_mean_size": 90.0}, "rev-vdW-DF2 against r²SCAN+rVV10": {"on_each_member's_sign": {"agree": 4, "disagree": 0}, "on_each_pair's_order": {"agree": 0, "disagree": 0, "too_close_to_tell": 6}, "mean_difference": 0.3, "mean_absolute_difference_as_percent_of_the_mean_size": 4.4, "mean_absolute_difference_in_changes_between_members_as_percent_of_their_mean_size": 50.0}}}]}